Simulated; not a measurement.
{"reaction": "CoH(PF3)4 + SiH2 → Co(SiH3)(PF3)4", "what": "Insertion in the gas: SiH2 inserts into the Co–H bond.", "about": "One reaction of two uncharged molecules in the gas. The first is a precursor for atomic layer or chemical vapour deposition, a fragment of one or the product of its earlier exchanges, and the other a co-reactant, etchant, by-product or radical that it may meet. Such reactions run where doses overlap, and are only analogues of those on a surface. The reaction was listed by rule, so the same pair may react faster in another way, and its molecules may never have been made. Each is taken as a monomer, though some, such as BH3 and many of Al's, dimerise. Formulas show which atoms are joined, and no multiple bonds.", "method": {"program": "PySCF 2.15.1, in Gaussian basis sets with density fitting. Elements beyond Kr have scalar-relativistic core potentials, and lighter ones no relativity.", "search": "The learned potential OrbMol-v2 searched each molecule's shapes, conformers and spins. It sought the path from random guesses with the bonds half made, and by drawing the free molecules together, and followed each saddle down on both sides. Isomers of one complex are taken to interconvert freely.", "structures": "The lowest few forms of each molecule and the lowest path's saddles were relaxed in ωB97X-D3(BJ), in def2-TZVP with def2-SVP on C and H. So were that path's intermediates, and the reactants' complex and the deepest one where the potential binds them by over 34 kJ/mol, in one whole spin. That functional also gave the harmonic vibrations (by finite differences), the dipoles, the Mayer bond orders and the Hirshfeld charges, whose free atoms are spherical, spin-restricted Hartree–Fock ones. A structure that is marked as repeated is ωB97X-V's instead, as are its vibrations.", "energies": "Single points on those structures in def2-TZVPD, with no counterpoise correction. ωB97M-V is the main method, and each molecule has the spin that is lowest in it. Open shells are unrestricted, and so is a singlet saddle, pair's complex or molecule with a partly filled d shell, where ωB97X-D3(BJ) finds that lower. Those states were tested for stability only in that functional, from which the others start. The d⁰ molecules of Cr, Ru and Os were tested too, unless a doubt says otherwise, but are taken as open shells only where all four functionals prefer that by 8 kJ/mol or more, since exact exchange favours it. Other singlet molecules are restricted and untested. r²SCAN has no exact exchange, and usually puts barriers too low. Spin–orbit coupling is left out, but for the levels of free O, OH and halogen atoms, which are from separate first-order PBE0 runs in our DFT code.", "thermal_terms": "Ideal gases at 1 bar, of rigid rotors with unscaled harmonic vibrations, each in one conformer. The entropy of modes under about 100 cm⁻¹ is damped by Grimme's formula. All the methods share these terms."}, "known_errors": ["Against measurements on small molecules, ωB97M-V missed three of our five marks. Its reaction enthalpies are off by 7 kJ/mol on average (8%) in 27 cases with no transition metal, which passed, and by 20 (24%) in 14 with one, which missed. Its 16 rates of abstraction are off threefold on average, which passed. Its 12 other rates are off twentyfold, and their changes between like cases by 106%, which missed. The worst are its only two of transition metals: Ti(NMe2)4 with NH3 is ten million times too slow, for no known reason, and Fe(CO)4 with H2, which changes spin, 20,000 times too fast. Its 20 activation energies are off by 7 kJ/mol (42%), which missed. In that order CCSD(T), which lacks that Ti case, is off by 6%, 16%, elevenfold, eightfold and 21%. Four more cases have no calculated rate. Nearly all the rates are of silanes and germanes, and none is of Mo, W, Ru, Rh or Ir, nor of an exchange between centres, a silylation, an addition to an oxo or a transfer of O.", "In 47 random cases with a rate, most of them small, a separate search from other random starts gave one over ten times higher in 1 (2%), by 300,000 times, and over ten times lower in 2.", "DFT refines only the potential's lowest saddle for a stage, unless that fails. "], "molecules": {"CoH(PF3)4": {"spin": "singlet", "reacting_bonds": ["Co–H 1.48 Å, order 0.64"], "charges_e": ["Co -0.29"], "dipole_D": 0.28, "symmetry_number": 3}, "SiH2": {"spin": "singlet", "dipole_D": 0.27, "symmetry_number": 2}, "Co(SiH3)(PF3)4": {"spin": "singlet", "reacting_bonds": ["Co–Si 2.31 Å, order 0.74", "Si–H 1.49 Å, order 0.93"], "charges_e": ["Co -0.31", "Si +0.16"], "dipole_D": 0.41, "symmetry_number": 3}}, "the_parted_bond_in_the_product": "Co–H 3.18 Å, order 0.00", "reaction_enthalpy_at_298_K_kJ_mol": {"ωB97M-V": -244.1, "PW6B95-D3(BJ)": -260.2, "PBE0-D3(BJ)": -266.6, "r²SCAN-D4": -276.9, "range": "32.8 kJ/mol, 13% of their mean size", "signs": "agree"}, "of_which_zero_point_kJ_mol": 20.5, "reaction_entropy_at_298_K_J_mol_K": -180.3, "ωB97M-V_reaction_free_energy_at_1_bar_kJ_mol": {"100 °C": -177.1, "200 °C": -159.4, "300 °C": -142.0, "400 °C": -124.7}, "paths": [{"whole_spin": "singlet", "tries": 64, "path": "The lowest found, which DFT didn't confirm whole, so it has no rate. A lower one may exist.", "stages": [{"repeated": "So it was repeated in ωB97X-V, which gave any structure and vibrations here.", "no_saddle_in_DFT": "On the potential the free reactants can fall together into the product with no barrier. ωB97X-V single points at 21 places on that approach, from +7 to -264 kJ/mol over those molecules in their lowest spins (with the zero of the first run), rise by 26 kJ/mol, so there may be a barrier of up to about that, but a search from their top found no saddle of this reaction."}]}], "run_times": ["search over shapes, conformers and spins, with the learned potential OrbMol-v2, 3 runs (3 to 21 atoms): 13 to 55 s each on 4 vCPUs (AMD EPYC, Intel Xeon).", "ωB97X-D3(BJ) relaxations and vibrations, and single points in four functionals, in PySCF, 2 runs (18 to 21 atoms): 4,835 to 6,877 s each on 32 vCPUs (AMD EPYC).", "ωB97X-D3(BJ) relaxations and vibrations, and single points in four functionals, in PySCF (3 atoms): 13 s on 4 vCPUs (AMD EPYC).", "search for a reaction's path, with the learned potential OrbMol-v2 (21 atoms): 806 s on 16 vCPUs (AMD EPYC).", "ωB97X-D3(BJ) single points along a path, and a saddle search from its top, in PySCF (21 atoms): 33,897 s on 32 vCPUs (AMD EPYC).", "ωB97X-V single points along a path, and a saddle search from its top, in PySCF (21 atoms): 30,175 s on 32 vCPUs (AMD EPYC).", "ωB97X-D3(BJ) relaxation of a complex, its vibrations, and single points in four functionals, in PySCF (21 atoms): 13,151 s on 32 vCPUs (AMD EPYC).", "ωB97X-V relaxation of a complex, its vibrations, and single points in four functionals, in PySCF (21 atoms): 29,193 s on 32 vCPUs (AMD EPYC)."]}